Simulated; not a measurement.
{"formula": "AlNb2Te4", "space_group": "P2_1/c", "property": "magnetic ground state among collinear orders", "method": {"name": "r²SCAN+rVV10", "program": "dft", "known_error": "On metals with no moment on V to Ni or in an f shell in our tests, it told rightly whether a magnet has a net moment or is an antiferromagnet in 4 of 7, gave moments to 7 of 18 that have no magnetic order, and made weak magnets' moments several times too large. Its competing phases and elements may have used any of our builds. Put on one zero, their energies agreed within 0.13 meV per atom in nine of ten, but about one magnetic run in fifty ended in another state."}, "notes": ["The moments are spins alone, and a site's is that within a sphere whose radius is about 0.4 of its atom's shortest bond.", "A label such as Nb1 counts that element's sites, in the structure's order.", "The polarisation is averaged over about 0.1 eV.", "The values leave out spin–orbit coupling."], "caution": "Some of these results are doubtful; see the notes after them.", "values": {"magnetic_order": "ferromagnetic", "kind_of_order_is_decided_in_this_method": false, "net_moment_μB_per_formula_unit": 0.47, "magnetisation_T": 0.03, "site_moments_μB": {"Nb1": 0.16, "Nb2": 0.17}, "spin_polarisation_at_fermi_level_percent": 3, "list_of_orders": [{"order": "spins opposed in all of the Nb2–Nb2 pairs at 4.51 Å and all at 7.05 Å (0.2 μB on only half of the Nb)", "energy_meV_per_magnetic_atom": -0.4}, {"order": "spins opposed in all of the Nb2–Nb2 pairs at 4.51 Å and none at 7.05 Å (0.2 μB on only half of the Nb)", "energy_meV_per_magnetic_atom": -0.3}, {"order": "spins opposed in all of the Nb1–Nb1 pairs at 4.50 Å and none at 7.41 Å (0.2 μB on only half of the Nb)", "energy_meV_per_magnetic_atom": -0.2}, {"order": "parallel spins", "energy_meV_per_magnetic_atom": 0}]}, "structure": {"cell": {"a": 6.488, "b": 8.158, "c": 14.783, "beta": 107.96}, "sites": [["Al", "4e", 0.25, 0.1244, 0.2493], ["Nb", "4e", 0.1465, 0.7148, 0.7495], ["Nb", "4e", 0.3529, 0.0364, 0.7506], ["Te", "4e", 0.0628, 0.014, 0.3797], ["Te", "4e", 0.1203, 0.5151, 0.3809], ["Te", "4e", 0.3799, 0.7332, 0.1198], ["Te", "4e", 0.4381, 0.2359, 0.1197]], "relaxed_in": "r²SCAN+rVV10", "starting_structure": "a guess, made by putting other elements into another crystal's structure, and relaxing or resizing it with learned potentials"}, "ground_state": {"method": "r²SCAN+rVV10", "program": "dft", "energy_above_hull_meV_per_atom": 0}, "notes_on_the_results": {"notes": ["By their coarse meshes of k-points, the list's energies can be several meV off.", "The magnetic order is undecided, since the lowest states are too close to rank with confidence. One of them has opposed spins and no net moment, and the values are for another. DFT often gives a metal weak moments that the real one lacks, so this one's may not be real.", "No state is clearly lower than this one, of those found from 56 collinear starts. The list's distances and energies, per Nb, are from rougher runs with fewer k-points, on the structure relaxed from parallel spins. With the two compared states relaxed and with the full k-points, the best other state lies 0.7 meV per Nb lower. That is so slight that parallel spins are shown by convention. The list leaves out further states, from −0.2 up. One rougher run, whose opposed spins are slight within the atomic spheres, ended 1.3 meV per Nb above parallel spins, and isn't counted among the other states.", "Its states at the Fermi level have no value with spin–orbit coupling, since the ground state and the further runs with it and without it don't all have the same net moment, which may or may not be the coupling's doing."]}}